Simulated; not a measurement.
{"formula": "CsGd(SeO4)2", "space_group": "P-3", "property": "Bader charges", "method": {"name": "r²SCAN, with Bader's analysis of the density", "program": "our DFT code", "known_error": "In our tests on over 100 crystals, our DFT code's and VASP's mean charges of an element differed by 0.01 e in the median, and by about 0.3 e at most, in perchlorates, where our DFT code's match a calculation with all the electrons."}, "notes": ["Sites are numbered by element in the order of the structure's list, and are given only where an element's atoms differ by 0.05 e or more.", "A Bader charge is not an oxidation state: in a salt it's usually smaller, and in an alloy it also counts how the atoms share the space.", "Our own script averages the atoms' charges, and gives any maximum of the density on a bond between two like atoms of a non-metal or metalloid to those atoms.", "The remaining notes are on the crystal's structure and ground state.", "The gap in r²SCAN is typically 20 to 30% too narrow, by our tests.", "r²SCAN can choose the wrong magnetic order, or give one to a crystal that really has none."], "caution": "The crystal's structure or ground state is in some doubt; see the notes after the results.", "values": {"mean_charges_e": {"Cs": 0.92, "Gd": 2.31, "Se": 3.02, "O": -1.16}, "charges_of_unlike_sites_e": {"O1": -1.1, "O2": -1.18}, "mean_basin_volumes_Å3": {"Cs": 37.6, "Gd": 15.0, "Se": 8.5, "O": 18.8}}, "structure": {"cell": {"a": 5.493, "c": 8.968}, "sites": [["Cs", "1a", 0, 0, 0], ["Gd", "1b", 0, 0, 0.5], ["Se", "2d", "1/3", "2/3", 0.279], ["O", "2d", "1/3", "2/3", 0.0988], ["O", "6g", 0.0835, 0.3618, 0.3438]], "relaxed_in": "r²SCAN", "starting_structure": "a guess, made by putting other elements into another crystal's structure, and relaxing or resizing it with learned potentials"}, "ground_state": {"method": "r²SCAN", "program": "our DFT code", "energy_above_hull_meV_per_atom": 0, "magnetic_order": "ferromagnetic", "kind_of_order_is_decided_in_this_method": false}, "notes_on_the_results": {"notes": ["The basins leave out 6% of the cell, where the density is under 0.001 electrons per bohr³.", "The remaining notes are on the crystal's structure and ground state.", "The magnetic order is undecided, since the lowest states are too close to rank with confidence."]}, "run_times": {"this_property": ["Our DFT code, r²SCAN single point with Bader charges (12 atoms, 192 k-points, spin-polarised): 17 s on 16 vCPUs (AMD EPYC)."]}}